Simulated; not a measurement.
{"series": "Thermal ALD from Ti(N(CH3)2)2Cl2 and AlH3(N(CH3)3)", "what_changes": "the film or its face", "about": "These values are gathered from the members' own records, and the series may have further members that aren't given here. A pair of members is compared in the methods that have both. The methods disagree on it if two put it in opposite orders, each by more than any stated margin, and it's otherwise too close to tell if one is within that margin. Signs are counted likewise. A percentage is null where the mean size is within the margin. Agreement between methods doesn't show that they're right.", "quantities": [{"quantity": "the lowest temperature at which the precursor by itself goes on depositing its metal, or a carbide, nitride, oxide or phosphide of it, in K", "methods_and_checks": ["Our own mean-field simulations of thermal ALD on one face of the film, every 25 °C from 50 to 650 °C, with rate constants from plane-wave DFT: rev-vdW-DF2's structures and vibrations, and each functional's single points. Doses are 10 Pa of the precursor for 2 s and 100 Pa of each co-reactant for 10 s. optB88-vdW is close kin to rev-vdW-DF2, and RPBE has no dispersion, which can give a molecule a false barrier to landing. The model has only the film's own surface and buries free carbon only where a quantity says so, so it can miss the decomposition that ends a real window. It assumes that by-products never return, so that an uphill cycle can run, that a dose of Si or B limits itself, and that just one layer of a compound film can react in a cycle, and mixes freely. It also assumes that H and a co-reactant's own species don't crowd the precursor's, though in DFT's layers they do. Many windows rest on that, so a note gives rev-vdW-DF2's value with shared crowding where it differs. Each cycle has its own list of steps, whose choice can change a carbon-bearing precursor's growth hundreds of times, and decide whether there is any. A full layer can jam, since a step's products need their whole size in it, which can give a false lack of growth. Growth can be very sensitive to those sizes: making one residue 7% smaller cut one cycle's a hundredfold, and giving fragments that differ only in H their own sizes, in place of one, moved some onsets by over 200 K, in several functionals alike. Growth counts as the film's where it's near its composition, the precursor doesn't go on depositing with its residues, and no one foreign solid stays favoured, with over one atom a nm² of its foreign elements on the face, through all the doses (in unlimited growth, the precursor's) of the last cycle, or of most of the last ones where they swing. One usually is after some dose, so a real film may be impure. Growth doesn't count as self-limited where a longer dose of the precursor, or of a co-reactant with Al or Zn, was found to raise the deposit steeply, to several layers. All four functionals put every checked deposition from a halide, a carbonyl or RuO4 too far uphill, by about half of its enthalpy's mean size, so a lack of growth, or etching, may be false even where they agree. This model missed our pass mark against published processes (70% of each outcome right, and temperatures within 50 K, better than guessing their median and 75% in order). So did an earlier version, whose cases guided its changes. It ran at its own doses, on flat faces, and is fitted to no case, but wasn't built blind to any. Growth counted, self-limited or not, at any temperature that the paper tried, unless one foreign solid stayed favoured. The figures are rev-vdW-DF2's. Its new cases are too few for a pass. Of 6 processes that grew the metal, it grew it in 3, but all of those are just old cases with one more dose. In 6 that grew an oxide or a nitride, it grew no metal, but nothing else either. For 7 precursors, its temperatures of decomposition were a mean 219 K from the published ones (42% of the absolute temperature; +162 K with its sign), or 120 K (23%; +40 K) if their carbon can become graphite, against 85 K for guessing their median. Many of the published ones are only upper bounds, and one is disputed. On the old cases, which are no test of the changes, it grew the metal in 19 of the 24 that did (RPBE in 4, and rev-vdW-DF2 in 2 if every adsorbate crowds every other), and wrongly in 3 of the 11 that didn't. It was off by 78 K (16%; +58 K) in 18 lowest reported temperatures of growth, against 47 K for guessing, and by 267 K (50%; +255 K) in 8 of decomposition, or 126 K (24%; +37 K) with graphite, against 86 K. Temperatures outside 50 to 650 °C count as those ends, and without graphite 9 of the 15 precursors didn't decompose below 650 °C. Most of the processes that grew the metal burn the ligands of Ru, Rh or Ir, and none confirms the model's growth from a chloride, or of a silicide or an aluminide. The model also missed our pass mark on published processes for Co, Cu, Ni, Pt, W and four nitrides, with no silicide or aluminide among them. They were listed beforehand, but the model was then changed after runs on closely related cycles, and a few weren't calculated. In rev-vdW-DF2 it grew the metal in 13 of 15 that did (7 if every adsorbate crowds every other, and 4 in RPBE), though two of those were only a Cu precursor's own decomposition. The count stayed at 13 until more of nitrogen's steps were added, which made it 14, but that came after these results had been seen, so the gain is no test. It grew the metal in just 2 of 12 more that had been set aside as poorer tests. It grew a conducting nitride in 2 of 10 that did, and only from 450 °C. Of 28 that gave an oxide, another nitride or nothing, it wrongly grew the conductor in 11 (4 with that crowding), and nothing in 14. With O₂ or O₃ as the only co-reactant, all 12 processes of Co, Cu, Ni and W really gave oxides, but it gave the metal in 7. It was off by a mean 122 K (23% of the absolute temperature; +89 K with its sign) in 11 lowest reported temperatures of growth, most of all on the nitrides, against 79 K for guessing their median. In 11 temperatures of decomposition, many only bounds and none on Cu or Ni, it was off by 264 K (51%; +264 K), or 135 K (26%; +84 K) with graphite, against 66 K. Those figures count as 650 °C the 2 that didn't grow below that, and the 7 that didn't decompose (1 with graphite)."], "members": [{"member": "Al₃Ti(110)", "note": "No temperature can be given in RPBE. Any metal from the precursor by itself grows at this compound face's rates, though it would soon cover the face, so such growth may be false. The precursor's carbon has no sink in the model's main runs, so any that stays shuts the face, and limits the growth by assumption. A lack of deposition by the precursor alone, or a window's upper end, is therefore no sign that it's stable. In the other limit, if its carbon can also become graphite with no barrier, which may be too easy, the precursor alone first goes on depositing at 300 °C in rev-vdW-DF2. Only bare C atoms and chains become graphite, so any other fragments can jam the face, and delay that by over 100 K. Near or below the simulated amounts of C* and N*, DFT's layers rebuild the face or react, so their saturation is unsure, and a real face may go on reacting.", "rev-vdW-DF2": 598.0, "r²SCAN+rVV10": 623.0, "optB88-vdW": 598.0}, {"member": "γ-TiAl(110)", "note": "No temperature can be given in r²SCAN+rVV10 and RPBE. With shared crowding, 648 K. Any metal from the precursor by itself grows at this compound face's rates, though it would soon cover the face, so such growth may be false. The precursor's carbon has no sink in the model's main runs, so any that stays shuts the face, and limits the growth by assumption. A lack of deposition by the precursor alone, or a window's upper end, is therefore no sign that it's stable. In the other limit, if its carbon can also become graphite with no barrier, which may be too easy, the precursor alone first goes on depositing at 400 °C in rev-vdW-DF2. Only bare C atoms and chains become graphite, so any other fragments can jam the face, and delay that by over 100 K. Near or below the simulated amounts of C* and N*, DFT's layers rebuild the face or react, so their saturation is unsure, and a real face may go on reacting.", "rev-vdW-DF2": 873.0, "optB88-vdW": 773.0}], "agreement": {"margin": 25.0, "all methods": {"on_each_member's_sign": {"agree": 2, "disagree": 0}, "on_each_pair's_order": {"agree": 1, "disagree": 0}}, "optB88-vdW against rev-vdW-DF2": {"on_each_member's_sign": {"agree": 2, "disagree": 0}, "on_each_pair's_order": {"agree": 1, "disagree": 0}, "mean_difference": -50.0, "mean_absolute_difference_as_percent_of_the_mean_size": 6.8, "mean_absolute_difference_in_changes_between_members_as_percent_of_their_mean_size": 36.4}}}, {"quantity": "the lowest temperature at which one dose of the precursor by itself leaves a C atom a nm² in broken ligands, in K", "methods_and_checks": ["Our own mean-field simulations of thermal ALD on one face of the film, every 25 °C from 50 to 650 °C, with rate constants from plane-wave DFT: rev-vdW-DF2's structures and vibrations, and each functional's single points. Doses are 10 Pa of the precursor for 2 s and 100 Pa of each co-reactant for 10 s. optB88-vdW is close kin to rev-vdW-DF2, and RPBE has no dispersion, which can give a molecule a false barrier to landing. The model has only the film's own surface and buries free carbon only where a quantity says so, so it can miss the decomposition that ends a real window. It assumes that by-products never return, so that an uphill cycle can run, that a dose of Si or B limits itself, and that just one layer of a compound film can react in a cycle, and mixes freely. It also assumes that H and a co-reactant's own species don't crowd the precursor's, though in DFT's layers they do. Many windows rest on that, so a note gives rev-vdW-DF2's value with shared crowding where it differs. Each cycle has its own list of steps, whose choice can change a carbon-bearing precursor's growth hundreds of times, and decide whether there is any. A full layer can jam, since a step's products need their whole size in it, which can give a false lack of growth. Growth can be very sensitive to those sizes: making one residue 7% smaller cut one cycle's a hundredfold, and giving fragments that differ only in H their own sizes, in place of one, moved some onsets by over 200 K, in several functionals alike. Growth counts as the film's where it's near its composition, the precursor doesn't go on depositing with its residues, and no one foreign solid stays favoured, with over one atom a nm² of its foreign elements on the face, through all the doses (in unlimited growth, the precursor's) of the last cycle, or of most of the last ones where they swing. One usually is after some dose, so a real film may be impure. Growth doesn't count as self-limited where a longer dose of the precursor, or of a co-reactant with Al or Zn, was found to raise the deposit steeply, to several layers. All four functionals put every checked deposition from a halide, a carbonyl or RuO4 too far uphill, by about half of its enthalpy's mean size, so a lack of growth, or etching, may be false even where they agree. This model missed our pass mark against published processes (70% of each outcome right, and temperatures within 50 K, better than guessing their median and 75% in order). So did an earlier version, whose cases guided its changes. It ran at its own doses, on flat faces, and is fitted to no case, but wasn't built blind to any. Growth counted, self-limited or not, at any temperature that the paper tried, unless one foreign solid stayed favoured. The figures are rev-vdW-DF2's. Its new cases are too few for a pass. Of 6 processes that grew the metal, it grew it in 3, but all of those are just old cases with one more dose. In 6 that grew an oxide or a nitride, it grew no metal, but nothing else either. For 7 precursors, its temperatures of decomposition were a mean 219 K from the published ones (42% of the absolute temperature; +162 K with its sign), or 120 K (23%; +40 K) if their carbon can become graphite, against 85 K for guessing their median. Many of the published ones are only upper bounds, and one is disputed. On the old cases, which are no test of the changes, it grew the metal in 19 of the 24 that did (RPBE in 4, and rev-vdW-DF2 in 2 if every adsorbate crowds every other), and wrongly in 3 of the 11 that didn't. It was off by 78 K (16%; +58 K) in 18 lowest reported temperatures of growth, against 47 K for guessing, and by 267 K (50%; +255 K) in 8 of decomposition, or 126 K (24%; +37 K) with graphite, against 86 K. Temperatures outside 50 to 650 °C count as those ends, and without graphite 9 of the 15 precursors didn't decompose below 650 °C. Most of the processes that grew the metal burn the ligands of Ru, Rh or Ir, and none confirms the model's growth from a chloride, or of a silicide or an aluminide. The model also missed our pass mark on published processes for Co, Cu, Ni, Pt, W and four nitrides, with no silicide or aluminide among them. They were listed beforehand, but the model was then changed after runs on closely related cycles, and a few weren't calculated. In rev-vdW-DF2 it grew the metal in 13 of 15 that did (7 if every adsorbate crowds every other, and 4 in RPBE), though two of those were only a Cu precursor's own decomposition. The count stayed at 13 until more of nitrogen's steps were added, which made it 14, but that came after these results had been seen, so the gain is no test. It grew the metal in just 2 of 12 more that had been set aside as poorer tests. It grew a conducting nitride in 2 of 10 that did, and only from 450 °C. Of 28 that gave an oxide, another nitride or nothing, it wrongly grew the conductor in 11 (4 with that crowding), and nothing in 14. With O₂ or O₃ as the only co-reactant, all 12 processes of Co, Cu, Ni and W really gave oxides, but it gave the metal in 7. It was off by a mean 122 K (23% of the absolute temperature; +89 K with its sign) in 11 lowest reported temperatures of growth, most of all on the nitrides, against 79 K for guessing their median. In 11 temperatures of decomposition, many only bounds and none on Cu or Ni, it was off by 264 K (51%; +264 K), or 135 K (26%; +84 K) with graphite, against 66 K. Those figures count as 650 °C the 2 that didn't grow below that, and the 7 that didn't decompose (1 with graphite)."], "members": [{"member": "Al₃Ti(110)", "note": "None up to 923 K in RPBE. Perhaps lower in rev-vdW-DF2, r²SCAN+rVV10 and optB88-vdW. With shared crowding, 398 K. Any metal from the precursor by itself grows at this compound face's rates, though it would soon cover the face, so such growth may be false. The precursor's carbon has no sink in the model's main runs, so any that stays shuts the face, and limits the growth by assumption. A lack of deposition by the precursor alone, or a window's upper end, is therefore no sign that it's stable. In the other limit, if its carbon can also become graphite with no barrier, which may be too easy, the precursor alone first goes on depositing at 300 °C in rev-vdW-DF2. Only bare C atoms and chains become graphite, so any other fragments can jam the face, and delay that by over 100 K. Near or below the simulated amounts of C* and N*, DFT's layers rebuild the face or react, so their saturation is unsure, and a real face may go on reacting.", "rev-vdW-DF2": 323.0, "r²SCAN+rVV10": 323.0, "optB88-vdW": 323.0}, {"member": "γ-TiAl(110)", "note": "None up to 923 K in RPBE. Perhaps lower in rev-vdW-DF2, r²SCAN+rVV10 and optB88-vdW. Any metal from the precursor by itself grows at this compound face's rates, though it would soon cover the face, so such growth may be false. The precursor's carbon has no sink in the model's main runs, so any that stays shuts the face, and limits the growth by assumption. A lack of deposition by the precursor alone, or a window's upper end, is therefore no sign that it's stable. In the other limit, if its carbon can also become graphite with no barrier, which may be too easy, the precursor alone first goes on depositing at 400 °C in rev-vdW-DF2. Only bare C atoms and chains become graphite, so any other fragments can jam the face, and delay that by over 100 K. Near or below the simulated amounts of C* and N*, DFT's layers rebuild the face or react, so their saturation is unsure, and a real face may go on reacting.", "rev-vdW-DF2": 323.0, "r²SCAN+rVV10": 323.0, "optB88-vdW": 323.0}], "agreement": {"margin": 25.0, "all methods": {"on_each_member's_sign": {"agree": 2, "disagree": 0}, "on_each_pair's_order": {"agree": 0, "disagree": 0, "too_close_to_tell": 1}}, "r²SCAN+rVV10 against rev-vdW-DF2": {"on_each_member's_sign": {"agree": 2, "disagree": 0}, "on_each_pair's_order": {"agree": 0, "disagree": 0, "too_close_to_tell": 1}, "mean_difference": 0.0, "mean_absolute_difference_as_percent_of_the_mean_size": 0.0, "mean_absolute_difference_in_changes_between_members_as_percent_of_their_mean_size": null}, "optB88-vdW against rev-vdW-DF2": {"on_each_member's_sign": {"agree": 2, "disagree": 0}, "on_each_pair's_order": {"agree": 0, "disagree": 0, "too_close_to_tell": 1}, "mean_difference": 0.0, "mean_absolute_difference_as_percent_of_the_mean_size": 0.0, "mean_absolute_difference_in_changes_between_members_as_percent_of_their_mean_size": null}}}, {"quantity": "the lowest temperature at which the precursor by itself goes on depositing if its carbon can also become graphite with no barrier, in K", "methods_and_checks": ["Our own mean-field simulations of thermal ALD on one face of the film, every 25 °C from 50 to 650 °C, with rate constants from plane-wave DFT: rev-vdW-DF2's structures and vibrations, and each functional's single points. Doses are 10 Pa of the precursor for 2 s and 100 Pa of each co-reactant for 10 s. optB88-vdW is close kin to rev-vdW-DF2, and RPBE has no dispersion, which can give a molecule a false barrier to landing. The model has only the film's own surface and buries free carbon only where a quantity says so, so it can miss the decomposition that ends a real window. It assumes that by-products never return, so that an uphill cycle can run, that a dose of Si or B limits itself, and that just one layer of a compound film can react in a cycle, and mixes freely. It also assumes that H and a co-reactant's own species don't crowd the precursor's, though in DFT's layers they do. Many windows rest on that, so a note gives rev-vdW-DF2's value with shared crowding where it differs. Each cycle has its own list of steps, whose choice can change a carbon-bearing precursor's growth hundreds of times, and decide whether there is any. A full layer can jam, since a step's products need their whole size in it, which can give a false lack of growth. Growth can be very sensitive to those sizes: making one residue 7% smaller cut one cycle's a hundredfold, and giving fragments that differ only in H their own sizes, in place of one, moved some onsets by over 200 K, in several functionals alike. Growth counts as the film's where it's near its composition, the precursor doesn't go on depositing with its residues, and no one foreign solid stays favoured, with over one atom a nm² of its foreign elements on the face, through all the doses (in unlimited growth, the precursor's) of the last cycle, or of most of the last ones where they swing. One usually is after some dose, so a real film may be impure. Growth doesn't count as self-limited where a longer dose of the precursor, or of a co-reactant with Al or Zn, was found to raise the deposit steeply, to several layers. All four functionals put every checked deposition from a halide, a carbonyl or RuO4 too far uphill, by about half of its enthalpy's mean size, so a lack of growth, or etching, may be false even where they agree. This model missed our pass mark against published processes (70% of each outcome right, and temperatures within 50 K, better than guessing their median and 75% in order). So did an earlier version, whose cases guided its changes. It ran at its own doses, on flat faces, and is fitted to no case, but wasn't built blind to any. Growth counted, self-limited or not, at any temperature that the paper tried, unless one foreign solid stayed favoured. The figures are rev-vdW-DF2's. Its new cases are too few for a pass. Of 6 processes that grew the metal, it grew it in 3, but all of those are just old cases with one more dose. In 6 that grew an oxide or a nitride, it grew no metal, but nothing else either. For 7 precursors, its temperatures of decomposition were a mean 219 K from the published ones (42% of the absolute temperature; +162 K with its sign), or 120 K (23%; +40 K) if their carbon can become graphite, against 85 K for guessing their median. Many of the published ones are only upper bounds, and one is disputed. On the old cases, which are no test of the changes, it grew the metal in 19 of the 24 that did (RPBE in 4, and rev-vdW-DF2 in 2 if every adsorbate crowds every other), and wrongly in 3 of the 11 that didn't. It was off by 78 K (16%; +58 K) in 18 lowest reported temperatures of growth, against 47 K for guessing, and by 267 K (50%; +255 K) in 8 of decomposition, or 126 K (24%; +37 K) with graphite, against 86 K. Temperatures outside 50 to 650 °C count as those ends, and without graphite 9 of the 15 precursors didn't decompose below 650 °C. Most of the processes that grew the metal burn the ligands of Ru, Rh or Ir, and none confirms the model's growth from a chloride, or of a silicide or an aluminide. The model also missed our pass mark on published processes for Co, Cu, Ni, Pt, W and four nitrides, with no silicide or aluminide among them. They were listed beforehand, but the model was then changed after runs on closely related cycles, and a few weren't calculated. In rev-vdW-DF2 it grew the metal in 13 of 15 that did (7 if every adsorbate crowds every other, and 4 in RPBE), though two of those were only a Cu precursor's own decomposition. The count stayed at 13 until more of nitrogen's steps were added, which made it 14, but that came after these results had been seen, so the gain is no test. It grew the metal in just 2 of 12 more that had been set aside as poorer tests. It grew a conducting nitride in 2 of 10 that did, and only from 450 °C. Of 28 that gave an oxide, another nitride or nothing, it wrongly grew the conductor in 11 (4 with that crowding), and nothing in 14. With O₂ or O₃ as the only co-reactant, all 12 processes of Co, Cu, Ni and W really gave oxides, but it gave the metal in 7. It was off by a mean 122 K (23% of the absolute temperature; +89 K with its sign) in 11 lowest reported temperatures of growth, most of all on the nitrides, against 79 K for guessing their median. In 11 temperatures of decomposition, many only bounds and none on Cu or Ni, it was off by 264 K (51%; +264 K), or 135 K (26%; +84 K) with graphite, against 66 K. Those figures count as 650 °C the 2 that didn't grow below that, and the 7 that didn't decompose (1 with graphite)."], "members": [{"member": "Al₃Ti(110)", "note": "No temperature can be given in RPBE. Any metal from the precursor by itself grows at this compound face's rates, though it would soon cover the face, so such growth may be false. The precursor's carbon has no sink in the model's main runs, so any that stays shuts the face, and limits the growth by assumption. A lack of deposition by the precursor alone, or a window's upper end, is therefore no sign that it's stable. In the other limit, if its carbon can also become graphite with no barrier, which may be too easy, the precursor alone first goes on depositing at 300 °C in rev-vdW-DF2. Only bare C atoms and chains become graphite, so any other fragments can jam the face, and delay that by over 100 K. Near or below the simulated amounts of C* and N*, DFT's layers rebuild the face or react, so their saturation is unsure, and a real face may go on reacting.", "rev-vdW-DF2": 573.0, "r²SCAN+rVV10": 598.0, "optB88-vdW": 573.0}, {"member": "γ-TiAl(110)", "note": "No temperature can be given in RPBE. With shared crowding, 623 K. Any metal from the precursor by itself grows at this compound face's rates, though it would soon cover the face, so such growth may be false. The precursor's carbon has no sink in the model's main runs, so any that stays shuts the face, and limits the growth by assumption. A lack of deposition by the precursor alone, or a window's upper end, is therefore no sign that it's stable. In the other limit, if its carbon can also become graphite with no barrier, which may be too easy, the precursor alone first goes on depositing at 400 °C in rev-vdW-DF2. Only bare C atoms and chains become graphite, so any other fragments can jam the face, and delay that by over 100 K. Near or below the simulated amounts of C* and N*, DFT's layers rebuild the face or react, so their saturation is unsure, and a real face may go on reacting.", "rev-vdW-DF2": 673.0, "r²SCAN+rVV10": 798.0, "optB88-vdW": 648.0}], "agreement": {"margin": 25.0, "all methods": {"on_each_member's_sign": {"agree": 2, "disagree": 0}, "on_each_pair's_order": {"agree": 1, "disagree": 0}}, "r²SCAN+rVV10 against rev-vdW-DF2": {"on_each_member's_sign": {"agree": 2, "disagree": 0}, "on_each_pair's_order": {"agree": 1, "disagree": 0}, "mean_difference": 75.0, "mean_absolute_difference_as_percent_of_the_mean_size": 12.0, "mean_absolute_difference_in_changes_between_members_as_percent_of_their_mean_size": 100.0}, "optB88-vdW against rev-vdW-DF2": {"on_each_member's_sign": {"agree": 2, "disagree": 0}, "on_each_pair's_order": {"agree": 1, "disagree": 0}, "mean_difference": -12.5, "mean_absolute_difference_as_percent_of_the_mean_size": 2.0, "mean_absolute_difference_in_changes_between_members_as_percent_of_their_mean_size": 25.0}}}, {"quantity": "the width of the film's window of self-limited growth up to 400 °C, in K (25 for each temperature in it)", "methods_and_checks": ["Our own mean-field simulations of thermal ALD on one face of the film, every 25 °C from 50 to 650 °C, with rate constants from plane-wave DFT: rev-vdW-DF2's structures and vibrations, and each functional's single points. Doses are 10 Pa of the precursor for 2 s and 100 Pa of each co-reactant for 10 s. optB88-vdW is close kin to rev-vdW-DF2, and RPBE has no dispersion, which can give a molecule a false barrier to landing. The model has only the film's own surface and buries free carbon only where a quantity says so, so it can miss the decomposition that ends a real window. It assumes that by-products never return, so that an uphill cycle can run, that a dose of Si or B limits itself, and that just one layer of a compound film can react in a cycle, and mixes freely. It also assumes that H and a co-reactant's own species don't crowd the precursor's, though in DFT's layers they do. Many windows rest on that, so a note gives rev-vdW-DF2's value with shared crowding where it differs. Each cycle has its own list of steps, whose choice can change a carbon-bearing precursor's growth hundreds of times, and decide whether there is any. A full layer can jam, since a step's products need their whole size in it, which can give a false lack of growth. Growth can be very sensitive to those sizes: making one residue 7% smaller cut one cycle's a hundredfold, and giving fragments that differ only in H their own sizes, in place of one, moved some onsets by over 200 K, in several functionals alike. Growth counts as the film's where it's near its composition, the precursor doesn't go on depositing with its residues, and no one foreign solid stays favoured, with over one atom a nm² of its foreign elements on the face, through all the doses (in unlimited growth, the precursor's) of the last cycle, or of most of the last ones where they swing. One usually is after some dose, so a real film may be impure. Growth doesn't count as self-limited where a longer dose of the precursor, or of a co-reactant with Al or Zn, was found to raise the deposit steeply, to several layers. All four functionals put every checked deposition from a halide, a carbonyl or RuO4 too far uphill, by about half of its enthalpy's mean size, so a lack of growth, or etching, may be false even where they agree. This model missed our pass mark against published processes (70% of each outcome right, and temperatures within 50 K, better than guessing their median and 75% in order). So did an earlier version, whose cases guided its changes. It ran at its own doses, on flat faces, and is fitted to no case, but wasn't built blind to any. Growth counted, self-limited or not, at any temperature that the paper tried, unless one foreign solid stayed favoured. The figures are rev-vdW-DF2's. Its new cases are too few for a pass. Of 6 processes that grew the metal, it grew it in 3, but all of those are just old cases with one more dose. In 6 that grew an oxide or a nitride, it grew no metal, but nothing else either. For 7 precursors, its temperatures of decomposition were a mean 219 K from the published ones (42% of the absolute temperature; +162 K with its sign), or 120 K (23%; +40 K) if their carbon can become graphite, against 85 K for guessing their median. Many of the published ones are only upper bounds, and one is disputed. On the old cases, which are no test of the changes, it grew the metal in 19 of the 24 that did (RPBE in 4, and rev-vdW-DF2 in 2 if every adsorbate crowds every other), and wrongly in 3 of the 11 that didn't. It was off by 78 K (16%; +58 K) in 18 lowest reported temperatures of growth, against 47 K for guessing, and by 267 K (50%; +255 K) in 8 of decomposition, or 126 K (24%; +37 K) with graphite, against 86 K. Temperatures outside 50 to 650 °C count as those ends, and without graphite 9 of the 15 precursors didn't decompose below 650 °C. Most of the processes that grew the metal burn the ligands of Ru, Rh or Ir, and none confirms the model's growth from a chloride, or of a silicide or an aluminide. The model also missed our pass mark on published processes for Co, Cu, Ni, Pt, W and four nitrides, with no silicide or aluminide among them. They were listed beforehand, but the model was then changed after runs on closely related cycles, and a few weren't calculated. In rev-vdW-DF2 it grew the metal in 13 of 15 that did (7 if every adsorbate crowds every other, and 4 in RPBE), though two of those were only a Cu precursor's own decomposition. The count stayed at 13 until more of nitrogen's steps were added, which made it 14, but that came after these results had been seen, so the gain is no test. It grew the metal in just 2 of 12 more that had been set aside as poorer tests. It grew a conducting nitride in 2 of 10 that did, and only from 450 °C. Of 28 that gave an oxide, another nitride or nothing, it wrongly grew the conductor in 11 (4 with that crowding), and nothing in 14. With O₂ or O₃ as the only co-reactant, all 12 processes of Co, Cu, Ni and W really gave oxides, but it gave the metal in 7. It was off by a mean 122 K (23% of the absolute temperature; +89 K with its sign) in 11 lowest reported temperatures of growth, most of all on the nitrides, against 79 K for guessing their median. In 11 temperatures of decomposition, many only bounds and none on Cu or Ni, it was off by 264 K (51%; +264 K), or 135 K (26%; +84 K) with graphite, against 66 K. Those figures count as 650 °C the 2 that didn't grow below that, and the 7 that didn't decompose (1 with graphite)."], "members": [{"member": "Al₃Ti(110)", "note": "Any metal from the precursor by itself grows at this compound face's rates, though it would soon cover the face, so such growth may be false. The precursor's carbon has no sink in the model's main runs, so any that stays shuts the face, and limits the growth by assumption. A lack of deposition by the precursor alone, or a window's upper end, is therefore no sign that it's stable. In the other limit, if its carbon can also become graphite with no barrier, which may be too easy, the precursor alone first goes on depositing at 300 °C in rev-vdW-DF2. Only bare C atoms and chains become graphite, so any other fragments can jam the face, and delay that by over 100 K. No calculated solid limits how fast AlH3 and AlH2Cl can leave, so that volatility is assumed. At 350 to 400 °C in rev-vdW-DF2; 400 °C in r²SCAN+rVV10 the cycles don't settle, but swing, and their mean is given. Such swings need the model's uniform layer, and may not be real. In rev-vdW-DF2 at 350 to 400 °C a dose converts or removes nearly all of the main solid in the one layer within reach, so with a deeper reach it might go on. Near or below the simulated amounts of C* and N*, DFT's layers rebuild the face or react, so their saturation is unsure, and a real face may go on reacting.", "rev-vdW-DF2": 0.0, "r²SCAN+rVV10": 0.0, "optB88-vdW": 0.0, "RPBE": 0.0}, {"member": "γ-TiAl(110)", "note": "Any metal from the precursor by itself grows at this compound face's rates, though it would soon cover the face, so such growth may be false. The precursor's carbon has no sink in the model's main runs, so any that stays shuts the face, and limits the growth by assumption. A lack of deposition by the precursor alone, or a window's upper end, is therefore no sign that it's stable. In the other limit, if its carbon can also become graphite with no barrier, which may be too easy, the precursor alone first goes on depositing at 400 °C in rev-vdW-DF2. Only bare C atoms and chains become graphite, so any other fragments can jam the face, and delay that by over 100 K. No calculated solid limits how fast AlH3, AlH2Cl and AlHCl2 can leave, so that volatility is assumed. Near or below the simulated amounts of C* and N*, DFT's layers rebuild the face or react, so their saturation is unsure, and a real face may go on reacting.", "rev-vdW-DF2": 0.0, "r²SCAN+rVV10": 0.0, "optB88-vdW": 0.0, "RPBE": 0.0}], "agreement": {"margin": 25.0, "all methods but RPBE": {"on_each_member's_sign": {"agree": 0, "disagree": 0, "too_close_to_tell": 2}, "on_each_pair's_order": {"agree": 0, "disagree": 0, "too_close_to_tell": 1}}, "all methods": {"on_each_member's_sign": {"agree": 0, "disagree": 0, "too_close_to_tell": 2}, "on_each_pair's_order": {"agree": 0, "disagree": 0, "too_close_to_tell": 1}}, "r²SCAN+rVV10 against rev-vdW-DF2": {"on_each_member's_sign": {"agree": 0, "disagree": 0, "too_close_to_tell": 2}, "on_each_pair's_order": {"agree": 0, "disagree": 0, "too_close_to_tell": 1}, "mean_difference": 0.0, "mean_absolute_difference_as_percent_of_the_mean_size": null, "mean_absolute_difference_in_changes_between_members_as_percent_of_their_mean_size": null}, "optB88-vdW against rev-vdW-DF2": {"on_each_member's_sign": {"agree": 0, "disagree": 0, "too_close_to_tell": 2}, "on_each_pair's_order": {"agree": 0, "disagree": 0, "too_close_to_tell": 1}, "mean_difference": 0.0, "mean_absolute_difference_as_percent_of_the_mean_size": null, "mean_absolute_difference_in_changes_between_members_as_percent_of_their_mean_size": null}, "RPBE against rev-vdW-DF2": {"on_each_member's_sign": {"agree": 0, "disagree": 0, "too_close_to_tell": 2}, "on_each_pair's_order": {"agree": 0, "disagree": 0, "too_close_to_tell": 1}, "mean_difference": 0.0, "mean_absolute_difference_as_percent_of_the_mean_size": null, "mean_absolute_difference_in_changes_between_members_as_percent_of_their_mean_size": null}}}]}